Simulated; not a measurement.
{"formula": "Ca2NiSi2", "space_group": "C2/m", "property": "plasma frequency and Fermi velocity", "method": {"name": "r²SCAN", "program": "The DFT code and BoltzTraP2 26.3.1", "known_error": "In our tests on 28 metals, its plasma frequencies missed the measured ones by 13% in the median and were mostly too high, most of all in the magnets Fe and FeSn, at 1.7 and 2.6 times the measured."}, "notes": ["BoltzTraP2 interpolated the bands from 2240 irreducible k-points. The sums over the Fermi surface are at 300 K, without spin–orbit coupling. The plasma frequency is Drude's, unscreened. All electrons are taken to have one mean free path λ, which isn't calculated. Correlations that make electrons heavier are left out."], "values": {"plasma_frequency_eV": 3.57, "rms_fermi_velocity_1e5_m_per_s": 4.29, "resistivity_times_mean_free_path_1e-16_ohm_m2": 17.9, "lowest_plasma_frequency_eV": 2.34, "highest_plasma_frequency_eV": 4.64, "resistivity_times_mean_free_path_along_best_axis_1e-16_ohm_m2": 11.2, "resistivity_times_mean_free_path_along_worst_axis_1e-16_ohm_m2": 37.1}, "structure": {"cell": {"a": 10.823, "b": 4.143, "c": 10.181, "beta": 118.26}, "sites": [["Ca", "4i", -0.003, 0, 0.3333], ["Ca", "4i", 0.1902, 0, 0.1078], ["Ni", "4i", 0.2859, 0, 0.6534], ["Si", "4i", 0.314, 0, 0.4378], ["Si", "4i", 0.4964, 0, 0.1182]], "relaxed_in": "r²SCAN", "starting_structure": "a guess, made by putting other elements into a structure that a learned potential had relaxed, and scaling its cell"}, "ground_state": {"method": "r²SCAN", "program": "dft", "energy_above_hull_meV_per_atom": 62, "magnetic_order": "none"}, "notes_on_the_results": {"notes": ["The plasma frequency is 4.64 eV along b, 3.36 at 16° from the normal to the ab plane and 2.34 at 16° from a, with a root mean square of 3.57. On their own k-mesh, these sums have 0.53 states per eV and atom at the Fermi level.", "The resistivity times λ is 11.2 × 10⁻¹⁶ Ω m² along b, 19.5 at 17° from the normal to the ab plane and 37.1 at 17° from a, with a harmonic mean of 17.9."]}, "run_times": {"this_property": ["r²SCAN single point with band energies, 8 runs (10 atoms, 240 k-points): from 11 s (bands at 124 k-points) to 30 s (bands at 1,120 k-points) on 16 vCPUs (AMD EPYC), summing to 2.6 min.", "BoltzTraP2, band interpolation and Boltzmann transport, 4 runs (10 atoms, 5 bands): from 3 s (124 irreducible k-points) to 27 s (2,240 irreducible k-points) on 4 vCPUs (AMD EPYC), summing to 40 s.", "Together these used 45 vCPU-minutes."]}}